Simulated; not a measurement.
{"reaction": "GeCl(CH3)3 + Al(CH3)3 → Ge(CH3)4 + Al(CH3)2Cl", "what": "Exchange of ligands in the gas: Cl on Ge changes places with CH3 on the Al of Al(CH3)3.", "about": "One reaction of two uncharged molecules in the gas. The first is a precursor for atomic layer or chemical vapour deposition, a fragment of one or the product of its earlier exchanges, and the other a co-reactant, etchant, by-product or radical that it may meet. Such reactions run where doses overlap, and are only analogues of those on a surface. The reaction was listed by rule, so the same pair may react faster in another way, and its molecules may never have been made. Each is taken as a monomer, though some, such as BH3 and many of Al's, dimerise. Formulas show which atoms are joined, and no multiple bonds.", "method": {"program": "PySCF 2.15.1, in Gaussian basis sets with density fitting. Elements beyond Kr have scalar-relativistic core potentials, and lighter ones no relativity.", "search": "The learned potential OrbMol-v2 searched each molecule's shapes, conformers and spins. It sought the path from random guesses with the bonds half made, and by drawing the free molecules together, and followed each saddle down on both sides. Isomers of one complex are taken to interconvert freely.", "structures": "The lowest few forms of each molecule and the lowest path's saddles were relaxed in ωB97X-D3(BJ), in def2-TZVP with def2-SVP on C and H. So were that path's intermediates, and the reactants' complex and the deepest one where the potential binds them by over 34 kJ/mol, in one whole spin. That functional also gave the harmonic vibrations (by finite differences), the dipoles, the Mayer bond orders and the Hirshfeld charges, whose free atoms are spherical, spin-restricted Hartree–Fock ones.", "energies": "Single points on those structures in def2-TZVPD, with no counterpoise correction. ωB97M-V is the main method, and each molecule has the spin that is lowest in it. Open shells are unrestricted, and so is a singlet saddle, pair's complex or molecule with a partly filled d shell, where ωB97X-D3(BJ) finds that lower. Those states were tested for stability only in that functional, from which the others start. The d⁰ molecules of Cr, Ru and Os were tested too, unless a doubt says otherwise, but are taken as open shells only where all four functionals prefer that by 8 kJ/mol or more, since exact exchange favours it. Other singlet molecules are restricted and untested. r²SCAN has no exact exchange, and usually puts barriers too low. Spin–orbit coupling is left out, but for the levels of free O, OH and halogen atoms, which are from separate first-order PBE0 runs in our DFT code.", "CCSD(T)": "On restricted Hartree–Fock orbitals with a frozen core, in def2-TZVPP, plus MP2's change on going to def2-QZVPP. It isn't extrapolated to a complete basis. Transition metals' outer s and p shells, and the d shells of Ga to Br and In to I, are correlated in these valence bases with no counterpoise correction, which overbinds their saddles and complexes (by up to 26 kJ/mol, or 39%, in a few tests in MP2).", "thermal_terms": "Ideal gases at 1 bar, of rigid rotors with unscaled harmonic vibrations, each in one conformer. The entropy of modes under about 100 cm⁻¹ is damped by Grimme's formula. All the methods share these terms.", "rates": "Transition-state theory from the free reactants over each saddle, with Eckart's tunnelling. That is in series with their meeting, as hard spheres 5 Å across, and with the products' parting, by detailed balance with such a meeting (or for a single product, with its falling apart at kT/h). They're forward rates, in the limit of high pressure, with any complex in a steady state. An error of 10 kJ/mol changes one eightfold at 300 °C. The shared entropies' error can be tenfold too, and isn't in the spread."}, "known_errors": ["Against measurements on small molecules, ωB97M-V missed three of our five marks. Its reaction enthalpies are off by 7 kJ/mol on average (8%) in 27 cases with no transition metal, which passed, and by 20 (24%) in 14 with one, which missed. Its 16 rates of abstraction are off threefold on average, which passed. Its 12 other rates are off twentyfold, and their changes between like cases by 106%, which missed. The worst are its only two of transition metals: Ti(NMe2)4 with NH3 is ten million times too slow, for no known reason, and Fe(CO)4 with H2, which changes spin, 20,000 times too fast. Its 20 activation energies are off by 7 kJ/mol (42%), which missed. In that order CCSD(T), which lacks that Ti case, is off by 6%, 16%, elevenfold, eightfold and 21%. Four more cases have no calculated rate. Nearly all the rates are of silanes and germanes, and none is of Mo, W, Ru, Rh or Ir, nor of an exchange between centres, a silylation, an addition to an oxo or a transfer of O.", "In 47 random cases with a rate, most of them small, a separate search from other random starts gave one over ten times higher in 1 (2%), by 300,000 times, and over ten times lower in 2.", "DFT refines only the potential's lowest saddle for a stage, unless that fails. "], "molecules": {"GeCl(CH3)3": {"spin": "singlet", "reacting_bonds": ["Ge–Cl 2.18 Å, order 0.95"], "charges_e": ["Ge +0.42"], "dipole_D": 2.94, "symmetry_number": 3}, "Al(CH3)3": {"spin": "singlet", "reacting_bonds": ["Al–C 1.96 Å, order 1.05"], "dipole_D": 0.01, "symmetry_number": 6}, "Ge(CH3)4": {"spin": "singlet", "reacting_bonds": ["Ge–C 1.95 Å, order 1.05"], "charges_e": ["Ge +0.40"], "dipole_D": 0.0, "symmetry_number": 12}, "Al(CH3)2Cl": {"spin": "singlet", "reacting_bonds": ["Al–Cl 2.11 Å, order 1.14"], "charges_e": ["Al +0.58"], "dipole_D": 2.18, "symmetry_number": 2}}, "reaction_enthalpy_at_298_K_kJ_mol": {"ωB97M-V": -65.0, "PW6B95-D3(BJ)": -64.0, "PBE0-D3(BJ)": -64.2, "r²SCAN-D4": -65.6, "CCSD(T)": -70.9, "range": "6.9 kJ/mol, 10% of their mean size", "signs": "agree"}, "of_which_zero_point_kJ_mol": 3.9, "reaction_entropy_at_298_K_J_mol_K": -9.7, "ωB97M-V_reaction_free_energy_at_1_bar_kJ_mol": {"100 °C": -61.6, "200 °C": -61.0, "300 °C": -60.4, "400 °C": -59.8}, "paths": [{"whole_spin": "singlet", "tries": 128, "path": "The lowest found. A lower one may exist.", "stages": [{"saddle_between": "the reactants' complex and the products' complex, by descents on the potential, whose saddle is like this one", "imaginary_mode_cm-1": "216i", "enthalpy_over_the_free_reactants_at_298_K_kJ_mol": {"ωB97M-V": 60.0, "PW6B95-D3(BJ)": 52.4, "PBE0-D3(BJ)": 57.5, "r²SCAN-D4": 55.4, "range": "7.6 kJ/mol, 13% of their mean size", "signs": "agree"}, "of_which_zero_point_kJ_mol": 8.7, "entropy_at_298_K_J_mol_K": -185.6, "parting": ["Ge–Cl 2.58 Å, order 0.42", "Al–C 2.05 Å, order 0.74"], "forming": ["Ge–C 2.62 Å, order 0.32", "Al–Cl 2.27 Å, order 0.66"], "charge_on_the_first_reactants_atoms_e": 0.17, "structure_Å": "C 0.00 0.00 0.00; H -0.89 -0.15 0.62; H 0.24 1.07 -0.03; H -0.21 -0.34 -1.03; Ge 1.52 -1.05 0.63; C 2.76 -1.10 -0.87; H 2.17 -1.23 -1.80; H 3.46 -1.94 -0.75; H 3.33 -0.17 -0.95; C 1.04 -2.80 1.30; H 1.79 -3.53 0.97; H 0.05 -3.09 0.90; H 1.00 -2.81 2.39; Cl 3.67 -1.04 2.05; Al 2.73 0.97 2.46; C 3.44 1.71 4.13; H 4.48 2.06 4.00; H 2.85 2.57 4.47; H 3.44 0.96 4.94; C 2.93 2.10 0.85; H 2.46 1.76 -0.09; H 4.00 2.26 0.64; H 2.50 3.09 1.07; C 0.85 0.24 2.81; H 1.07 0.16 3.89; H 0.19 1.10 2.65; H 0.24 -0.66 2.62"}], "lowest_complexes_found": [{"what": "the reactants' complex", "enthalpy_over_the_free_reactants_at_298_K_kJ_mol": {"ωB97M-V": -43.3, "PW6B95-D3(BJ)": -44.2, "PBE0-D3(BJ)": -43.9, "r²SCAN-D4": -42.7, "range": "1.5 kJ/mol, 3% of their mean size", "signs": "agree"}, "entropy_at_298_K_J_mol_K": -158.4, "parting": ["Ge–Cl 2.23 Å, order 0.78", "Al–C 1.97 Å, order 1.02"], "forming": ["Ge–C 3.91 Å, order 0.00", "Al–Cl 2.53 Å, order 0.34"], "charge_on_the_first_reactants_atoms_e": 0.27}]}], "rates": {"°C": [100, 200, 300, 400], "log10_rate_constant_cm3_per_molecule_and_s": {"ωB97M-V": [-24.5, -22.5, -21.2, -20.2], "PW6B95-D3(BJ)": [-23.4, -21.7, -20.5, -19.6], "PBE0-D3(BJ)": [-24.1, -22.2, -20.9, -20.0], "r²SCAN-D4": [-23.8, -22.0, -20.7, -19.8], "range": [1.1, 0.8, 0.7, 0.6]}, "ωB97M-V_log10_chance_per_collision": [-15.0, -13.0, -11.8, -10.8], "ωB97M-V_limited_at_300_°C_by": "a saddle", "ωB97M-V_tunnelling_factor_at_the_highest_saddle": [1.0, 1.0, 1.0, 1.0]}, "run_times": ["search over shapes, conformers and spins, with the learned potential OrbMol-v2, 4 runs (10 to 17 atoms): 21 to 42 s each on 4 vCPUs (AMD EPYC, Intel Xeon).", "ωB97X-D3(BJ) relaxations and vibrations, and single points in four functionals, in PySCF, 2 runs (14 to 17 atoms): 355 to 395 s each on 8 vCPUs (AMD EPYC, Intel Xeon).", "ωB97X-D3(BJ) relaxations and vibrations, and single points in four functionals, in PySCF, 2 runs (10 to 13 atoms): 141 to 320 s each on 4 vCPUs (AMD EPYC).", "search for a reaction's path, with the learned potential OrbMol-v2, 2 runs (27 atoms): 1,164 to 1,480 s each on 16 vCPUs (AMD EPYC).", "ωB97X-D3(BJ) saddle search and vibrations, and single points in four functionals, in PySCF (27 atoms): 3,812 s on 8 vCPUs (Intel Xeon).", "ωB97X-D3(BJ) relaxation of a complex, its vibrations, and single points in four functionals, in PySCF (27 atoms): 2,544 s on 8 vCPUs (AMD EPYC).", "CCSD(T) in a triple-zeta basis, and MP2 in that and a quadruple-zeta one, in PySCF, 2 runs (14 to 17 atoms): 957 to 1,178 s each on 16 vCPUs (AMD EPYC).", "CCSD(T) in a triple-zeta basis, and MP2 in that and a quadruple-zeta one, in PySCF, 2 runs (10 to 13 atoms): 167 to 398 s each on 8 vCPUs (AMD EPYC)."]}